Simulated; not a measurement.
{"material": "amorphous Si₇₄Ta₂₆ oxynitride with 14% N", "family": "silicate, aluminate and oxynitride glasses", "design": {"Al": 0, "Mg": 0, "Sr": 0, "La": 0, "Y": 0, "Sc": 0, "Ta": 26, "Ti": 0, "nitrogen": 14}, "nominal_atomic_percent": {"Si": 24.74, "Ta": 8.69, "O": 57.24, "N": 9.32}, "method": "One small cell of this glass, which a learned potential quenched from the melt. r²SCAN in the DFT code relaxed the atoms without spin, in a cell whose volume the potential had set, and HSE06 was run on the result. A gap lies between a cell's highest filled and lowest empty levels at Γ, so tail and defect states count. The formation energy is from the elements' crystals and O₂ and N₂ molecules, with no correction. The quench is many orders of magnitude faster than any real melt's, and the glass has no hydrogen or pores, so a deposited film may be denser or lighter. This composition may crystallise, unmix or lose nitrogen when it is really melted.", "check_against_measurements": "None of these values has been checked against measurements.", "atoms_in_the_cell": {"N": 7, "O": 45, "Si": 19, "Ta": 7}, "shows_crystalline_order": false, "formation_energy_ev_per_atom": -2.632, "r2scan_gap_ev": 3.108, "hse06_gap_ev": 4.085, "relaxation": {"converged": true, "steps": 11, "energy_change_ev": -0.231, "largest_force_left_ev_per_angstrom": 0.053}, "structure_from_the_learned_potential": {"cubic_cell_side_angstrom": 10.557, "positions_angstrom": {"N": [[3.153, 7.985, 6.092], [2.525, 9.95, 2.442], [0.994, 6.729, 10.299], [3.738, 1.913, 1.081], [3.768, 8.034, 0.168], [7.352, 0.423, 0.092], [1.144, 10.083, 7.517]], "O": [[9.383, 1.446, 5.101], [8.619, 6.98, 1.469], [5.532, 6.572, 5.58], [1.459, 9.977, 10.316], [5.907, 6.966, 1.686], [8.93, 8.877, 10.181], [2.124, 2.154, 9.336], [6.183, 4.346, 8.057], [1.548, 4.742, 8.509], [0.854, 2.857, 4.516], [4.414, 1.404, 4.327], [4.083, 5.849, 7.654], [1.26, 0.343, 4.95], [9.184, 3.116, 2.954], [8.384, 3.833, 6.778], [7.604, 1.14, 2.944], [5.359, 0.076, 6.483], [7.418, 2.131, 8.545], [0.537, 8.432, 4.629], [6.376, 8.423, 10.173], [5.363, 5.933, 9.989], [8.351, 2.906, 0.384], [10.312, 5.104, 5.635], [7.452, 6.789, 3.811], [8.13, 6.426, 6.31], [7.048, 8.72, 5.682], [2.018, 7.064, 2.103], [5.337, 8.205, 7.592], [9.692, 1.168, 9.398], [6.222, 2.483, 6.139], [10.198, 0.655, 2.774], [3.925, 3.745, 9.225], [0.903, 7.221, 7.592], [2.246, 4.431, 5.883], [7.462, 4.805, 1.983], [7.337, 9.79, 8.139], [3.744, 2.226, 6.824], [0.042, 8.764, 1.757], [1.181, 5.073, 3.355], [10.046, 4.739, 1.152], [9.698, 5.577, 8.27], [2.301, 4.145, 0.696], [0.864, 2.194, 6.998], [5.555, 10.385, 2.077], [8.039, 9.348, 2.098]], "Si": [[4.923, 1.524, 5.889], [4.455, 7.148, 6.684], [7.462, 9.493, 9.728], [9.067, 1.6, 3.481], [7.128, 0.096, 1.783], [8.206, 1.702, 9.879], [7.304, 6.401, 2.25], [0.431, 1.635, 5.481], [9.095, 8.484, 1.209], [7.044, 7.115, 5.326], [6.267, 9.38, 6.965], [5.288, 7.381, 0.217], [0.985, 4.448, 4.81], [7.045, 3.168, 7.365], [3.101, 2.937, 10.49], [0.637, 6.107, 8.741], [4.926, 5.017, 8.769], [9.143, 5.257, 6.763], [8.742, 3.89, 1.603]], "Ta": [[2.019, 8.283, 0.602], [1.438, 8.535, 6.368], [3.962, 0.739, 2.508], [2.351, 3.38, 7.463], [0.856, 9.822, 3.326], [0.902, 0.592, 8.996], [1.206, 5.468, 1.437]]}}, "structure_relaxed_by_dft": {"cubic_cell_side_angstrom": 10.557, "positions_angstrom": {"N": [[3.172, 8.112, 6.153], [2.545, 10.009, 2.545], [1.007, 6.676, 10.248], [3.754, 1.96, 1.12], [3.772, 8.031, 0.075], [7.359, 0.423, 0.1], [1.179, 10.098, 7.675]], "O": [[9.355, 1.487, 5.113], [8.558, 6.974, 1.452], [5.515, 6.617, 5.634], [1.413, 10.016, 10.474], [5.852, 6.971, 1.697], [8.958, 8.885, 10.199], [2.164, 2.146, 9.328], [6.151, 4.399, 7.973], [1.536, 4.737, 8.396], [0.89, 2.771, 4.452], [4.444, 1.414, 4.322], [4.05, 5.932, 7.7], [1.146, 0.225, 5.055], [9.168, 3.106, 2.955], [8.402, 3.809, 6.797], [7.58, 1.15, 2.94], [5.439, 0.092, 6.46], [7.348, 2.173, 8.571], [0.649, 8.365, 4.597], [6.406, 8.434, 10.205], [5.422, 5.945, 9.973], [8.289, 2.924, 0.404], [10.33, 5.025, 5.596], [7.396, 6.809, 3.807], [8.14, 6.382, 6.26], [7.102, 8.715, 5.711], [2.036, 7.034, 2.032], [5.382, 8.25, 7.626], [9.659, 1.221, 9.406], [6.249, 2.507, 6.112], [10.181, 0.622, 2.835], [3.953, 3.774, 9.239], [0.908, 7.242, 7.523], [2.258, 4.337, 5.833], [7.423, 4.811, 2.024], [7.392, 9.801, 8.151], [3.764, 2.192, 6.785], [10.555, 8.706, 1.813], [1.202, 5.02, 3.315], [10.006, 4.73, 1.154], [9.713, 5.588, 8.218], [2.291, 4.144, 0.661], [0.859, 2.219, 6.96], [5.54, 10.366, 2.073], [7.998, 9.337, 2.095]], "Si": [[4.966, 1.53, 5.875], [4.457, 7.225, 6.738], [7.495, 9.499, 9.739], [9.049, 1.591, 3.491], [7.114, 0.097, 1.786], [8.175, 1.724, 9.889], [7.258, 6.41, 2.256], [0.41, 1.608, 5.465], [9.062, 8.477, 1.222], [7.033, 7.119, 5.337], [6.326, 9.398, 6.977], [5.308, 7.382, 0.206], [0.996, 4.367, 4.754], [7.031, 3.192, 7.359], [3.124, 2.938, 10.482], [0.653, 6.106, 8.66], [4.922, 5.055, 8.756], [9.164, 5.228, 6.72], [8.695, 3.898, 1.623]], "Ta": [[2.036, 8.215, 0.533], [1.454, 8.635, 6.375], [3.98, 0.752, 2.531], [2.363, 3.342, 7.423], [0.837, 9.749, 3.307], [0.895, 0.584, 9.122], [1.18, 5.441, 1.406]]}}, "run_times": ["a learned potential's quench at 7 K/ps in LAMMPS, 4 melts to a run, 4 runs (398 to 401 atoms): 3,220 to 4,746 s each on 4 vCPUs (AMD EPYC, Intel Xeon).", "a learned potential's quench of 6 small cells in LAMMPS (78 atoms): 164 s on 4 vCPUs (AMD EPYC).", "r²SCAN relaxation, 6 runs (78 to 80 atoms): 41 to 112 s each on 16 vCPUs (AMD EPYC).", "r²SCAN single point, 6 runs (78 to 80 atoms): 7 to 12 s each on 16 vCPUs (AMD EPYC, Intel Xeon).", "HSE06 single point, 6 runs (78 to 80 atoms): 13 to 27 s each on 16 vCPUs (AMD EPYC, Intel Xeon)."]}